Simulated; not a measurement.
{"title": "A molecule breaks one of a surface atom's bonds (the etchant: HCl; the proton's relay: none; the surface: Si(111), with one Br on each top Si atom; the site: 1; the bond: to *Si (a back bond); the atom's end groups: Br₂; the atom's bonds to the solid: 2; the earlier steps: 1 × Br₂)", "sort": "a molecule breaks one of a surface atom's bonds", "series": [{"series": "A molecule breaks one of a surface atom's bonds (the proton's relay: none; the surface: Si(111), with one Br on each top Si atom; the site: 1; the bond: to *Si (a back bond); the atom's end groups: Br₂; the atom's bonds to the solid: 2; the earlier steps: 1 × Br₂)", "what_changes": "the etchant", "here": "HCl"}, {"series": "A molecule breaks one of a surface atom's bonds (the etchant: HCl; the proton's relay: none; the atom's end groups: Br₂; the atom's bonds to the solid: 2; the earlier steps: 1 × Br₂; the kind of bond: one to the solid)", "what_changes": "the surface and its site", "here": "Si(111), with one Br on each top Si atom; site 1; (*Si)₂SiBr₂; bond to *Si (a back bond)"}, {"series": "A molecule breaks one of a surface atom's bonds (the etchant: HCl; the proton's relay: none; the surface: Si(111), with one Br on each top Si atom; the site: 1; the atom's end groups at first: Br; the kind of bond: one to the solid; the earlier steps' gas: Br₂)", "what_changes": "the number of earlier steps on that atom", "here": "1, (*Si)₂SiBr₂, bond to *Si (a back bond)"}], "method": "The structures were to be converged with r²SCAN+rVV10 on a slab, in VASP 6.6.1, after any search for them with a learned potential.", "no_result": "The step wasn't searched, since the product of the earlier step (*Si)₃SiBr + Br₂(g) → (*Si)₂SiBr₂ + *SiBr rearranged as it relaxed. ", "run_times": ["r²SCAN+rVV10 relaxation in VASP, with the learned potential PET-MAD choosing the steps (72 atoms): 594 s on 16 vCPUs (AMD EPYC).", "r²SCAN+rVV10 single point in VASP, after a rough start in RPBE, 5 runs (72 to 74 atoms): 288 to 1,949 s each on 32 vCPUs (AMD EPYC, Intel Xeon).", "search for the lowest product with the learned potential PET-MAD and D3(BJ), 2 runs (74 atoms): 148 to 214 s each on 16 vCPUs (AMD EPYC).", "r²SCAN+rVV10 relaxation in VASP, with the learned potential PET-MAD choosing the steps, 4 runs (72 to 74 atoms): 372 to 972 s each on 32 vCPUs (AMD EPYC).", "r²SCAN+rVV10 relaxation of a molecule in VASP, with the learned potential PET-MAD choosing the steps (2 atoms): 223 s on 8 vCPUs (AMD EPYC).", "r²SCAN+rVV10 single point of a molecule in VASP, after a rough start in RPBE (2 atoms): 199 s on 8 vCPUs (AMD EPYC)."]}